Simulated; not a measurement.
{"formula": "GdSeAt", "space_group": "Pmmn", "property": "effective masses", "method": {"name": "r²SCAN+rVV10 without spin–orbit coupling or phonons, as the bare bands' conductivity masses, averaged over each edge's carriers at 300 K", "program": "The DFT code and BoltzTraP2 26.3.1", "known_error": "We have no test on magnets or on bands as narrow as its electrons', whose masses depend strongly on the functional, and whose real carriers often hop as small polarons."}, "notes": ["The layers lie in the ab plane.", "A carrier's mass is the harmonic mean over directions.", "The distance to the next band is the least at one k-point, among the states within 0.1 eV of the edge.", "The masses are averaged over magnetic domains.", "Spin–orbit coupling on its heavy atoms can change the masses markedly.", "The moments are held in their order, which a real crystal may have lost at 300 K. Another order, even of nearly the same energy, can halve or double a heavy mass.", "The remaining notes are on the crystal's structure and ground state.", "Nearly all the compounds of At from which the hull is built are copies of like elements' compounds, so a missing competing phase is likelier than usual.", "Spin–orbit coupling, left out unless a result names it, is strong in At. In our r²SCAN tests it raised four astatides' formation energies by 0.2 eV per At atom, lowered KAtF₄'s by as much, and narrowed the astatides' gaps by up to 0.9 eV.", "The gap in r²SCAN+rVV10 is typically 20 to 30% too narrow, by our tests.", "With spin–orbit coupling a gap in r²SCAN+rVV10 is usually too narrow, so it needn't be nearer the real one than the gap without.", "r²SCAN+rVV10 can choose the wrong magnetic order, or give one to a crystal that really has none."], "structure": {"origin_choice": 2, "cell": {"a": 4.317, "b": 5.673, "c": 9.204}, "sites": [["Gd", "2a", 0.25, 0.25, 0.1235], ["Se", "2b", 0.25, 0.75, 0.0845], ["At", "2b", 0.25, 0.75, 0.6271]], "relaxed_in": "r²SCAN+rVV10", "starting_structure": "a guess, made by putting other elements into another crystal's structure, with its cell estimated from like compounds, by learned potentials and a fit to DFT's volumes"}, "values": {"electron_mass_mₑ": 5.3, "electron_masses_by_direction_mₑ": {"along b": 3.6, "along a": 4.0, "along c": 25}, "electron_mass_within_layers_mₑ": 3.8, "electron_density_of_states_mass_mₑ": 7.2, "effective_density_of_conduction_states_at_300_K_per_cm3": 4.9e+20, "distance_to_the_next_conduction_band_of_its_spin_eV": 0.0, "hole_mass_mₑ": 0.85, "hole_masses_by_direction_mₑ": {"along c": 0.69, "along b": 0.87, "along a": 1.1}, "hole_mass_within_layers_mₑ": 0.96, "hole_density_of_states_mass_mₑ": 1.4, "effective_density_of_valence_states_at_300_K_per_cm3": 4e+19, "distance_to_the_next_valence_band_of_its_spin_eV": 0.03}, "ground_state": {"method": "r²SCAN+rVV10", "program": "dft", "energy_above_hull_meV_per_atom": 7, "magnetic_order": "antiferromagnetic"}, "notes_on_the_results": {"notes": ["The magnetic cell is twice as large as the crystal's primitive cell. That folds the bands, so the next band can be the same one, brought from another wavevector."]}, "run_times": {"this_property": ["r²SCAN+rVV10 single point with band energies, 7 runs (12 atoms, 108 k-points, spin-polarised): from 39 s (bands at 46 k-points) to 12 min (bands at 320 k-points) on 16 vCPUs, summing to 24 min.", "BoltzTraP2, band interpolation and Boltzmann transport (12 atoms, 42 bands, 698 irreducible k-points): 42 s on 4 vCPUs (AMD EPYC).", "Together these used 6.4 vCPU-hours."]}}